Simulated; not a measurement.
{"formula": "NaSr2GaP3", "space_group": "C2/m", "property": "band gap", "method": {"name": "HSE06, without phonons or spin–orbit coupling, but for the values that name the coupling", "program": "dft", "known_error": "In our tests on 27 semiconductors to which it gave under 1 eV, HSE06 missed the measured gap by 0.2 eV on average."}, "notes": ["Coordinates of k are in the reciprocal axes of the conventional cell."], "structure": {"cell": {"a": 13.446, "b": 9.036, "c": 11.537, "beta": 106.38}, "sites": [["Na", "4g", 0, 0.206, 0], ["Na", "4i", 0.1464, 0, 0.2301], ["Sr", "4e", 0.25, 0.25, 0], ["Sr", "4f", 0.25, 0.25, 0.5], ["Sr", "8j", 0.029, 0.2765, 0.6857], ["Ga", "4i", 0.1932, 0, 0.7305], ["Ga", "4i", 0.4086, 0, 0.8803], ["P", "4i", 0.0856, 0, 0.5094], ["P", "4i", 0.0879, 0, 0.8646], ["P", "4i", 0.4102, 0, 0.0944], ["P", "4i", 0.4128, 0, 0.487], ["P", "8j", 0.185, 0.2958, 0.2297]], "relaxed_in": "r²SCAN", "starting_structure": "a guess, made by putting other elements into another crystal's structure, and relaxing or resizing it with learned potentials"}, "values": {"band_gap_eV": 0.94, "gap_type": "direct", "valence_top_at": "zone-boundary point k = (1, 0, 0)", "conduction_bottom_at": "zone-boundary point k = (1, 0, 0)", "least_direct_gap_eV": 0.94, "band_gap_with_spin_orbit_eV": 0.94}, "ground_state": {"method": "r²SCAN", "program": "dft", "energy_above_hull_meV_per_atom": 0, "band_gap_eV": 0.52, "magnetic_order": "none"}, "notes_on_the_results": {"notes": ["Spin–orbit coupling doesn't change the gap in r²SCAN on this structure, and so is taken not to change HSE06's."]}, "run_times": {"this_property": ["HSE06 single point with band energies (28 atoms, 18 k-points, bands at 5 k-points): 53 s on 32 vCPUs (Intel Xeon).", "r²SCAN+SOC single point with band energies (28 atoms, 24 k-points, with a search for the band edges over many further k-points): 36 s on 16 vCPUs (Intel Xeon).", "Together these used 38 vCPU-minutes.", "Of these, the runs added for a study of the band edges with spin–orbit coupling (methods run: r²SCAN+SOC) used 9.6 vCPU-minutes.", "A calculation may also rest on runs that weren't added for it."]}}